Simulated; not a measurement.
{"series": "Single impacts of Ar at 15 eV on Si(100)-(2×1), with one Br on each dimer atom, along the normal", "what_changes": "the aim", "about": "These values are gathered from the members' own records, and the series may have further members that aren't given here. A pair of members is compared in the methods that have both. The methods disagree on it if two put it in opposite orders, each by more than any stated margin, and it's otherwise too close to tell if one is within that margin. Signs are counted likewise. A percentage is null where the mean size is within the margin. Agreement between methods doesn't show that they're right.", "quantities": [{"quantity": "the share of its energy that the projectile takes away, in %", "methods_and_checks": ["Each value is from one trajectory of a neutral atom into a slab at rest, by Born–Oppenheimer dynamics in VASP in the functional that is named. It hasn't been checked against measurements. The periodic cells are small, which can change what leaves and the damage. Such cells were tested against much larger ones with Ar, on a learned potential. Where either cell lost an atom off its top, both lost as many in about 70%. The counts of broken bonds differed by 28% of their mean. Bonds are judged by distance."], "members": [{"member": "a point 0.1 Å from the highest Si atom", "note": "In r²SCAN: The Ar is reflected, and keeps 3.79 eV (25.2% of its energy). Nothing else leaves within 418 fs. Its own record lists a doubt.", "r²SCAN": 25.2}, {"member": "a point 0.1 Å from the highest atom, which is Br", "note": "In r²SCAN: The Ar is reflected, and keeps 2.92 eV (19.5% of its energy). Nothing else leaves within 566 fs. No bond is left broken or new.", "r²SCAN": 19.5}, {"member": "a point 0.1 Å from the middle of the widest gap between the top atoms", "note": "In r²SCAN: The Ar is reflected, and keeps 0.52 eV (3.5% of its energy). Nothing else leaves within 784 fs. No bond is left broken or new. Its own record lists a doubt.", "r²SCAN": 3.5}, {"member": "point 1 of an evenly scattered sequence", "note": "In r²SCAN: The Ar is reflected, and keeps 3.70 eV (24.7% of its energy). Nothing else leaves within 519 fs. Once relaxed, atoms of the slab that have moved by over 1 Å: 1 Br (it began 2.1 Å above the host's top). The furthest move is 4.04 Å. Bonds between its remaining atoms that are broken: 1 Si–Si and 1 Si–Br. New ones: 2 Si–Br (2.31 to 2.36 Å).", "r²SCAN": 24.7}]}, {"quantity": "the projectile's greatest depth beneath the host's highest atom, in Å", "methods_and_checks": ["Each value is from one trajectory of a neutral atom into a slab at rest, by Born–Oppenheimer dynamics in VASP in the functional that is named. It hasn't been checked against measurements."], "members": [{"member": "a point 0.1 Å from the highest Si atom", "note": "Its own record lists a doubt.", "r²SCAN": -3.4}, {"member": "a point 0.1 Å from the highest atom, which is Br", "r²SCAN": -3.64}, {"member": "a point 0.1 Å from the middle of the widest gap between the top atoms", "note": "Its own record lists a doubt.", "r²SCAN": 1.15}, {"member": "point 1 of an evenly scattered sequence", "r²SCAN": -3.22}]}, {"quantity": "the greatest kinetic energy of any of the slab's atoms, in eV", "methods_and_checks": ["Each value is from one trajectory of a neutral atom into a slab at rest, by Born–Oppenheimer dynamics in VASP in the functional that is named. It hasn't been checked against measurements."], "members": [{"member": "a point 0.1 Å from the highest Si atom", "note": "Its own record lists a doubt.", "r²SCAN": 7.76}, {"member": "a point 0.1 Å from the highest atom, which is Br", "r²SCAN": 8.19}, {"member": "a point 0.1 Å from the middle of the widest gap between the top atoms", "note": "Its own record lists a doubt.", "r²SCAN": 2.69}, {"member": "point 1 of an evenly scattered sequence", "r²SCAN": 6.77}]}, {"quantity": "the potential energy at the step with the greatest force on the projectile, in eV", "methods_and_checks": ["Single points in VASP on structures from one r²SCAN trajectory for each member, counted from the slab at rest and the projectile far away. All the methods share those structures, and what an impact leaves is partly chance, so their agreement doesn't make a jump between members a trend. No such energy has been checked against a measurement."], "members": [{"member": "a point 0.1 Å from the highest Si atom", "note": "Its own record lists a doubt.", "r²SCAN": 9.16, "r²SCAN+rVV10": 9.04, "PBEsol": 8.51, "RPBE": 9.32}, {"member": "a point 0.1 Å from the highest atom, which is Br", "r²SCAN": 10.78, "r²SCAN+rVV10": 10.67, "PBEsol": 10.1, "RPBE": 10.91}, {"member": "a point 0.1 Å from the middle of the widest gap between the top atoms", "note": "Its own record lists a doubt.", "r²SCAN": 9.13, "r²SCAN+rVV10": 8.92, "PBEsol": 8.3, "RPBE": 9.61}, {"member": "point 1 of an evenly scattered sequence", "r²SCAN": 8.44, "r²SCAN+rVV10": 8.32, "PBEsol": 7.82, "RPBE": 8.62}], "agreement": {"margin": 0.2, "all methods": {"on_each_member's_sign": {"agree": 4, "disagree": 0}, "on_each_pair's_order": {"agree": 5, "disagree": 1}}, "r²SCAN+rVV10 against r²SCAN": {"on_each_member's_sign": {"agree": 4, "disagree": 0}, "on_each_pair's_order": {"agree": 5, "disagree": 0, "too_close_to_tell": 1}, "mean_difference": -0.14, "mean_absolute_difference_as_percent_of_the_mean_size": 1.5, "mean_absolute_difference_in_changes_between_members_as_percent_of_their_mean_size": 4.3}, "PBEsol against r²SCAN": {"on_each_member's_sign": {"agree": 4, "disagree": 0}, "on_each_pair's_order": {"agree": 5, "disagree": 0, "too_close_to_tell": 1}, "mean_difference": -0.695, "mean_absolute_difference_as_percent_of_the_mean_size": 7.4, "mean_absolute_difference_in_changes_between_members_as_percent_of_their_mean_size": 9.4}, "RPBE against r²SCAN": {"on_each_member's_sign": {"agree": 4, "disagree": 0}, "on_each_pair's_order": {"agree": 5, "disagree": 0, "too_close_to_tell": 1}, "mean_difference": 0.237, "mean_absolute_difference_as_percent_of_the_mean_size": 2.5, "mean_absolute_difference_in_changes_between_members_as_percent_of_their_mean_size": 15.2}}}]}